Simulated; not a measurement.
{"material": "amorphous Al₅₆Si₄₄ oxide", "family": "silicate, aluminate and oxynitride glasses", "design": {"Al": 56, "Mg": 0, "Sr": 0, "La": 0, "Y": 0, "Sc": 0, "Ta": 0, "Ti": 0, "nitrogen": 0}, "nominal_atomic_percent": {"Al": 20.59, "Si": 16.18, "O": 63.23}, "method": "One small cell of this glass, which a learned potential quenched from the melt. r²SCAN in the DFT code relaxed the atoms without spin, in a cell whose volume the potential had set, and HSE06 was run on the result. A gap lies between a cell's highest filled and lowest empty levels at Γ, so tail and defect states count. The formation energy is from the elements' crystals and O₂ and N₂ molecules, with no correction. The quench is many orders of magnitude faster than any real melt's, and the glass has no hydrogen or pores, so a deposited film may be denser or lighter. This composition may crystallise or unmix when it is really melted.", "check_against_measurements": "None of these values has been checked against measurements.", "atoms_in_the_cell": {"Al": 16, "O": 50, "Si": 13}, "shows_crystalline_order": false, "formation_energy_ev_per_atom": -3.002, "r2scan_gap_ev": 4.834, "hse06_gap_ev": 5.945, "relaxation": {"converged": true, "steps": 7, "energy_change_ev": -0.083, "largest_force_left_ev_per_angstrom": 0.052}, "structure_from_the_learned_potential": {"cubic_cell_side_angstrom": 10.152, "positions_angstrom": {"Al": [[4.97, 6.157, 8.316], [5.124, 3.628, 7.074], [8.386, 3.401, 6.295], [8.282, 4.368, 2.304], [7.789, 2.12, 0.735], [0.142, 2.301, 8.867], [7.062, 1.025, 5.863], [5.234, 0.598, 9.776], [8.882, 7.866, 2.664], [6.197, 8.407, 4.629], [5.34, 9.308, 7.46], [1.782, 7.109, 7.876], [4.255, 6.775, 5.802], [4.392, 6.451, 2.721], [9.426, 7.488, 9.716], [5.693, 3.738, 0.124]], "O": [[9.216, 6.856, 4.019], [6.153, 2.071, 9.911], [8.97, 6.079, 8.795], [5.955, 8.789, 0.912], [5.191, 10.057, 3.123], [9.45, 3.551, 7.783], [4.654, 5.267, 6.568], [8.642, 2.617, 2.404], [7.304, 8.681, 3.195], [0.111, 8.806, 2.262], [4.104, 0.65, 0.911], [3.933, 2.185, 3.143], [7.021, 7.077, 5.401], [7.678, 0.995, 4.261], [9.824, 5.028, 1.82], [5.015, 7.646, 7.207], [2.677, 7.464, 6.17], [8.648, 5.219, 6.234], [3.213, 7.042, 1.52], [4.129, 0.221, 8.34], [4.312, 3.86, 1.125], [0.995, 8.622, 7.407], [5.951, 6.398, 1.93], [1.603, 1.587, 8.199], [2.746, 0.116, 6.241], [8.299, 0.661, 7.04], [3.897, 2.419, 7.027], [9.318, 2.796, 5.012], [6.687, 2.794, 6.426], [1.853, 5.083, 0.301], [3.263, 6.646, 8.93], [7.613, 4.853, 3.856], [1.9, 3.561, 2.355], [7.297, 3.93, 0.876], [7.392, 0.617, 1.509], [5.969, 9.755, 5.86], [6.513, 9.935, 8.68], [8.921, 8.965, 9.022], [3.899, 4.94, 3.442], [8.237, 7.368, 1.01], [5.366, 4.385, 8.686], [1.08, 8.971, 4.677], [6.165, 6.764, 9.437], [8.754, 1.411, 9.435], [2.488, 10.088, 2.821], [1.091, 7.419, 9.784], [0.351, 3.005, 0.247], [0.986, 5.643, 7.372], [0.152, 0.945, 3.474], [4.702, 7.459, 4.228]], "Si": [[0.97, 9.737, 3.255], [0.895, 4.148, 1.218], [9.637, 5.234, 7.642], [2.402, 6.577, 0.231], [8.996, 1.806, 3.789], [3.856, 0.697, 2.485], [1.83, 8.917, 6.077], [6.552, 7.246, 0.728], [2.992, 1.18, 7.478], [6.477, 9.699, 2.178], [8.103, 6.051, 4.831], [8.167, 0.107, 8.543], [3.529, 3.655, 2.525]]}}, "structure_relaxed_by_dft": {"cubic_cell_side_angstrom": 10.152, "positions_angstrom": {"Al": [[4.967, 6.157, 8.313], [5.126, 3.625, 7.076], [8.389, 3.428, 6.266], [8.298, 4.36, 2.332], [7.813, 2.146, 0.718], [0.141, 2.304, 8.855], [7.08, 1.019, 5.855], [5.253, 0.657, 9.755], [8.897, 7.875, 2.681], [6.166, 8.426, 4.609], [5.327, 9.312, 7.464], [1.765, 7.116, 7.874], [4.241, 6.763, 5.791], [4.371, 6.429, 2.717], [9.421, 7.466, 9.741], [5.709, 3.765, 0.132]], "O": [[9.222, 6.892, 4.047], [6.18, 2.124, 9.838], [8.963, 6.055, 8.825], [5.969, 8.762, 0.94], [5.181, 10.026, 3.14], [9.444, 3.557, 7.765], [4.653, 5.264, 6.56], [8.676, 2.607, 2.408], [7.309, 8.703, 3.199], [0.116, 8.819, 2.246], [4.171, 0.715, 0.925], [3.939, 2.191, 3.162], [6.992, 7.094, 5.383], [7.706, 0.992, 4.26], [9.843, 5.02, 1.864], [5.015, 7.646, 7.206], [2.667, 7.452, 6.185], [8.626, 5.244, 6.251], [3.225, 7.019, 1.494], [4.115, 0.219, 8.357], [4.346, 3.88, 1.158], [0.971, 8.626, 7.395], [5.958, 6.365, 1.968], [1.595, 1.588, 8.181], [2.75, 0.093, 6.245], [8.32, 0.608, 7.018], [3.909, 2.401, 7.027], [9.337, 2.814, 5.009], [6.701, 2.791, 6.414], [1.843, 5.068, 0.291], [3.248, 6.63, 8.912], [7.627, 4.857, 3.882], [1.906, 3.51, 2.311], [7.317, 3.933, 0.895], [7.314, 0.657, 1.478], [5.954, 9.773, 5.862], [6.506, 9.95, 8.674], [8.874, 8.934, 9.049], [3.848, 4.939, 3.462], [8.245, 7.329, 1.041], [5.368, 4.402, 8.681], [1.103, 8.952, 4.658], [6.151, 6.753, 9.467], [8.764, 1.391, 9.415], [2.497, 10.082, 2.773], [1.083, 7.398, 9.767], [0.294, 3.026, 0.235], [0.969, 5.65, 7.365], [0.184, 0.946, 3.496], [4.675, 7.464, 4.222]], "Si": [[0.992, 9.736, 3.244], [0.889, 4.146, 1.219], [9.632, 5.237, 7.658], [2.395, 6.562, 0.215], [9.023, 1.809, 3.795], [3.873, 0.714, 2.492], [1.825, 8.901, 6.073], [6.549, 7.229, 0.761], [2.981, 1.168, 7.47], [6.47, 9.707, 2.181], [8.098, 6.077, 4.832], [8.171, 0.089, 8.536], [3.519, 3.654, 2.528]]}}, "run_times": ["a learned potential's quench at 7 K/ps in LAMMPS, 4 melts to a run, 4 runs (397 to 400 atoms): 3,171 to 3,576 s each on 4 vCPUs (AMD EPYC).", "a learned potential's quench of 6 small cells in LAMMPS (79 atoms): 271 s on 4 vCPUs (Intel Xeon).", "r²SCAN relaxation, 6 runs (76 to 79 atoms): 15 to 21 s each on 16 vCPUs (AMD EPYC).", "r²SCAN single point, 6 runs (76 to 79 atoms): 4 to 7 s each on 16 vCPUs (AMD EPYC, Intel Xeon).", "HSE06 single point, 6 runs (76 to 79 atoms): 11 to 58 s each on 16 vCPUs (AMD EPYC, Intel Xeon)."]}